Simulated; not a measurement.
{"series": "Wet etching by F⁻, with no further water molecules: Si–CH₃, with OH or F on the centre", "what_changes": "the number of F groups on the centre", "about": "These values are gathered from the members' own records, and the series may have further members that aren't given here. A pair of members is compared in the methods that have both. The methods disagree on it if two put it in opposite orders, each by more than any stated margin, and it's otherwise too close to tell if one is within that margin. Signs are counted likewise. A percentage is null where the mean size is within the margin. Agreement between methods doesn't show that they're right.", "quantities": [{"quantity": "the free-energy barrier at 25 °C, in kJ/mol, as the largest rise from the separate reactants, their complex or an intermediate", "methods_and_checks": ["Each cluster is a free molecule, whose name gives the bond that breaks after a dash, or as atoms 1 and 2 of its SMILES, and one step's rate isn't a film's etch rate. The functionals' values are def2-TZVPD single points by PySCF 2.15.1, in SMD water unless another continuum is named, on B3LYP-D4's structures, which a learned potential proposed, and with B3LYP-D4's vibrations. Any CCSD(T) is Psi4 1.11's DLPNO, with MP2's correction to the basis limit and ωB97M-V's solvation. The separate reactants are the cluster alone, and the etchant with its waters, each at 1 mol/L but for water, which is pure. Every method's barrier is along the path whose top is the lowest found by ωB97M-V, though it may start from a minimum beside that path, and every method's highest free energy is on that same path, which needn't be the lowest by the other methods. These calculations missed their check against measurements. ωB97M-V's barriers are 13 kJ/mol (17%) off on average for molecules in water, and order 49 of 53 clearly different pairs rightly, but its differences are about as far off as the measured ones are large. Against films' etch rates it's 27 kJ/mol (30%) off for Si, Ge and their compounds, and 44 (54%) too low for metals' oxides. It orders only 24 of 35 clear pairs of films rightly, and wrongly makes nitride faster than silica in dilute HF, and Ge slower than Si in H₂O₂.", "The continuum alone hydrates a small ion too weakly, so with few waters the separate reactants lie too high, by tens of kJ/mol where there are none, and the levels above them are too low. The barrier can still be much higher, with so little water to carry a proton or hydrate the group that leaves."], "members": [{"member": "Si(OH)₃–CH₃", "note": "Associative. Its record lists a doubt.", "ωB97M-V": 112.8, "PBE0-D3(BJ)": 116.8, "r²SCAN-D4": 109.0, "LC-ωPBE-D3(BJ)": 129.0, "CCSD(T)": 109.9, "ωB97M-V in C-PCM": 112.9}, {"member": "SiF₃–CH₃", "note": "Associative. Its record lists a doubt.", "ωB97M-V": 243.2, "PBE0-D3(BJ)": 247.3, "r²SCAN-D4": 240.2, "LC-ωPBE-D3(BJ)": 264.2, "CCSD(T)": 235.3, "ωB97M-V in C-PCM": 246.0}], "agreement": {"margin": 4.0, "all methods": {"on_each_member's_sign": {"agree": 2, "disagree": 0}, "on_each_pair's_order": {"agree": 1, "disagree": 0}}, "PBE0-D3(BJ) against ωB97M-V": {"on_each_member's_sign": {"agree": 2, "disagree": 0}, "on_each_pair's_order": {"agree": 1, "disagree": 0}, "mean_difference": 4.05, "mean_absolute_difference_as_percent_of_the_mean_size": 2.3, "mean_absolute_difference_in_changes_between_members_as_percent_of_their_mean_size": 0.1}, "r²SCAN-D4 against ωB97M-V": {"on_each_member's_sign": {"agree": 2, "disagree": 0}, "on_each_pair's_order": {"agree": 1, "disagree": 0}, "mean_difference": -3.4, "mean_absolute_difference_as_percent_of_the_mean_size": 1.9, "mean_absolute_difference_in_changes_between_members_as_percent_of_their_mean_size": 0.6}, "LC-ωPBE-D3(BJ) against ωB97M-V": {"on_each_member's_sign": {"agree": 2, "disagree": 0}, "on_each_pair's_order": {"agree": 1, "disagree": 0}, "mean_difference": 18.6, "mean_absolute_difference_as_percent_of_the_mean_size": 10.4, "mean_absolute_difference_in_changes_between_members_as_percent_of_their_mean_size": 3.7}, "CCSD(T) against ωB97M-V": {"on_each_member's_sign": {"agree": 2, "disagree": 0}, "on_each_pair's_order": {"agree": 1, "disagree": 0}, "mean_difference": -5.4, "mean_absolute_difference_as_percent_of_the_mean_size": 3.0, "mean_absolute_difference_in_changes_between_members_as_percent_of_their_mean_size": 3.8}, "ωB97M-V in C-PCM against ωB97M-V": {"on_each_member's_sign": {"agree": 2, "disagree": 0}, "on_each_pair's_order": {"agree": 1, "disagree": 0}, "mean_difference": 1.45, "mean_absolute_difference_as_percent_of_the_mean_size": 0.8, "mean_absolute_difference_in_changes_between_members_as_percent_of_their_mean_size": 2.1}}}, {"quantity": "the path's highest free energy above the separate reactants at 25 °C, in kJ/mol", "methods_and_checks": ["Each cluster is a free molecule, whose name gives the bond that breaks after a dash, or as atoms 1 and 2 of its SMILES, and one step's rate isn't a film's etch rate. The functionals' values are def2-TZVPD single points by PySCF 2.15.1, in SMD water unless another continuum is named, on B3LYP-D4's structures, which a learned potential proposed, and with B3LYP-D4's vibrations. Any CCSD(T) is Psi4 1.11's DLPNO, with MP2's correction to the basis limit and ωB97M-V's solvation. The separate reactants are the cluster alone, and the etchant with its waters, each at 1 mol/L but for water, which is pure. Every method's barrier is along the path whose top is the lowest found by ωB97M-V, though it may start from a minimum beside that path, and every method's highest free energy is on that same path, which needn't be the lowest by the other methods. These calculations missed their check against measurements. ωB97M-V's barriers are 13 kJ/mol (17%) off on average for molecules in water, and order 49 of 53 clearly different pairs rightly, but its differences are about as far off as the measured ones are large. Against films' etch rates it's 27 kJ/mol (30%) off for Si, Ge and their compounds, and 44 (54%) too low for metals' oxides. It orders only 24 of 35 clear pairs of films rightly, and wrongly makes nitride faster than silica in dilute HF, and Ge slower than Si in H₂O₂.", "The continuum alone hydrates a small ion too weakly, so with few waters the separate reactants lie too high, by tens of kJ/mol where there are none, and the levels above them are too low. The barrier can still be much higher, with so little water to carry a proton or hydrate the group that leaves."], "members": [{"member": "Si(OH)₃–CH₃", "ωB97M-V": 80.0, "PBE0-D3(BJ)": 79.0, "r²SCAN-D4": 65.8, "LC-ωPBE-D3(BJ)": 97.9, "CCSD(T)": 75.0, "ωB97M-V in C-PCM": 80.8}, {"member": "SiF₃–CH₃", "ωB97M-V": 159.3, "PBE0-D3(BJ)": 167.1, "r²SCAN-D4": 151.7, "LC-ωPBE-D3(BJ)": 186.2, "CCSD(T)": 149.0, "ωB97M-V in C-PCM": 160.8}], "agreement": {"margin": 4.0, "all methods": {"on_each_member's_sign": {"agree": 2, "disagree": 0}, "on_each_pair's_order": {"agree": 1, "disagree": 0}}, "PBE0-D3(BJ) against ωB97M-V": {"on_each_member's_sign": {"agree": 2, "disagree": 0}, "on_each_pair's_order": {"agree": 1, "disagree": 0}, "mean_difference": 3.4, "mean_absolute_difference_as_percent_of_the_mean_size": 3.7, "mean_absolute_difference_in_changes_between_members_as_percent_of_their_mean_size": 11.1}, "r²SCAN-D4 against ωB97M-V": {"on_each_member's_sign": {"agree": 2, "disagree": 0}, "on_each_pair's_order": {"agree": 1, "disagree": 0}, "mean_difference": -10.9, "mean_absolute_difference_as_percent_of_the_mean_size": 9.1, "mean_absolute_difference_in_changes_between_members_as_percent_of_their_mean_size": 8.3}, "LC-ωPBE-D3(BJ) against ωB97M-V": {"on_each_member's_sign": {"agree": 2, "disagree": 0}, "on_each_pair's_order": {"agree": 1, "disagree": 0}, "mean_difference": 22.4, "mean_absolute_difference_as_percent_of_the_mean_size": 18.7, "mean_absolute_difference_in_changes_between_members_as_percent_of_their_mean_size": 11.3}, "CCSD(T) against ωB97M-V": {"on_each_member's_sign": {"agree": 2, "disagree": 0}, "on_each_pair's_order": {"agree": 1, "disagree": 0}, "mean_difference": -7.65, "mean_absolute_difference_as_percent_of_the_mean_size": 6.4, "mean_absolute_difference_in_changes_between_members_as_percent_of_their_mean_size": 6.7}, "ωB97M-V in C-PCM against ωB97M-V": {"on_each_member's_sign": {"agree": 2, "disagree": 0}, "on_each_pair's_order": {"agree": 1, "disagree": 0}, "mean_difference": 1.15, "mean_absolute_difference_as_percent_of_the_mean_size": 1.0, "mean_absolute_difference_in_changes_between_members_as_percent_of_their_mean_size": 0.9}}}]}